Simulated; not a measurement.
{"formula": "Zr2Rh3Au", "space_group": "P-3m1", "property": "Bader charges", "method": {"name": "r²SCAN, with Bader's analysis of the density", "program": "our DFT code", "known_error": "In our tests on over 100 crystals, our DFT code's and VASP's mean charges of an element differed by 0.01 e in the median, and by about 0.3 e at most, in perchlorates, where our DFT code's match a calculation with all the electrons."}, "notes": ["Sites are numbered by element in the order of the structure's list, and are given only where an element's atoms differ by 0.05 e or more.", "A Bader charge is not an oxidation state: in a salt it's usually smaller, and in an alloy it also counts how the atoms share the space.", "Our own script averages the atoms' charges, and gives any maximum of the density on a bond between two like atoms of a non-metal or metalloid to those atoms.", "Electrons between the atoms, as in an electride, count as an atom's unless the density has a maximum there.", "The values leave out spin–orbit coupling."], "structure": {"cell": {"a": 4.553, "c": 5.55}, "sites": [["Zr", "2d", "1/3", "2/3", 0.2044], ["Rh", "1a", 0, 0, 0], ["Rh", "2d", "1/3", "2/3", 0.7145], ["Au", "1b", 0, 0, 0.5]], "relaxed_in": "r²SCAN", "starting_structure": "a guess, made by putting other elements into another crystal's structure, and relaxing or resizing it with learned potentials"}, "values": {"mean_charges_e": {"Zr": 1.73, "Rh": -0.9, "Au": -0.77}, "charges_of_unlike_sites_e": {"Rh1": -0.77, "Rh2": -0.96}, "mean_basin_volumes_Å3": {"Zr": 12.5, "Rh": 18.4, "Au": 19.6}}, "ground_state": {"method": "r²SCAN", "program": "our DFT code", "energy_above_hull_meV_per_atom": 0, "magnetic_order": "none"}, "run_times": {"this_property": ["Our DFT code, r²SCAN single point with Bader charges (6 atoms, 972 k-points): 23 s on 4 vCPUs (AMD EPYC)."]}}